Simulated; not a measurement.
{"series": "Ni at the Σ11 (113)[1-10] symmetric tilt boundary of fcc metals", "what_changes": "the host", "about": "These values are gathered from the members' own records, and the series may have further members that aren't given here. A pair of members is compared in the methods that have both. The methods disagree on it if two put it in opposite orders, each by more than any stated margin, and it's otherwise too close to tell if one is within that margin. Signs are counted likewise. A percentage is null where the mean size is within the margin. Agreement between methods doesn't show that they're right.", "quantities": [{"quantity": "segregation energy, in eV: the guest's lowest form at the boundary less its lowest in the bulk, so negative where it's bound", "methods_and_checks": ["r²SCAN relaxations, from a learned potential's search, with the other methods as single points on those structures, scaled to their own lattices. They're at 0 K, with one guest in a small periodic cell. In our tests on 14 cases in metals, twice the area moved the lowest segregation energy by 0.04 eV on average (6% of the mean size, and at most 0.20 eV), and the change in the work of separation by 0.05 eV on average (5% of the mean size, and at most 0.39 eV). Harder searches on other potentials found a form over 0.05 eV lower, in the bulk or at the boundary, in none of 40 random cases, and on the faces in 1 of 40. This sort missed its lab check, of segregation energies in metals. Differences between guests' enthalpies in one metal were off by 0.43 eV, or 139% of their measured size. The median of three of our higher-energy boundaries stood for a polycrystal. Ours is the lowest site's energy at 0 K, while a measurement is made hot, and averages over many sites."], "members": [{"member": "Cu", "r²SCAN": 0.02, "PBEsol": 0.02, "RPBE": 0.02}, {"member": "Rh", "r²SCAN": -0.08, "PBEsol": -0.1, "RPBE": -0.08}], "agreement": {"margin": 0.05, "all methods": {"on_each_member's_sign": {"agree": 1, "disagree": 0, "too_close_to_tell": 1}, "on_each_pair's_order": {"agree": 1, "disagree": 0}}, "PBEsol against r²SCAN": {"on_each_member's_sign": {"agree": 1, "disagree": 0, "too_close_to_tell": 1}, "on_each_pair's_order": {"agree": 1, "disagree": 0}, "mean_difference": -0.01, "mean_absolute_difference_as_percent_of_the_mean_size": null, "mean_absolute_difference_in_changes_between_members_as_percent_of_their_mean_size": 20.0}, "RPBE against r²SCAN": {"on_each_member's_sign": {"agree": 1, "disagree": 0, "too_close_to_tell": 1}, "on_each_pair's_order": {"agree": 1, "disagree": 0}, "mean_difference": 0.0, "mean_absolute_difference_as_percent_of_the_mean_size": null, "mean_absolute_difference_in_changes_between_members_as_percent_of_their_mean_size": 0.0}}}, {"quantity": "change in the ideal work of separation, in eV for each guest, when the boundary is parted into two free faces, with the guest in its lowest form on or just under either face", "methods_and_checks": ["r²SCAN relaxations, from a learned potential's search, with the other methods as single points on those structures, scaled to their own lattices. They're at 0 K, with one guest in a small periodic cell. In our tests on 14 cases in metals, twice the area moved the lowest segregation energy by 0.04 eV on average (6% of the mean size, and at most 0.20 eV), and the change in the work of separation by 0.05 eV on average (5% of the mean size, and at most 0.39 eV). Harder searches on other potentials found a form over 0.05 eV lower, in the bulk or at the boundary, in none of 40 random cases, and on the faces in 1 of 40. This sort passed its lab check, of the sign of a guest's effect on cohesion in metals. Most of those measurements are loose, and the size of the change is unchecked."], "members": [{"member": "Cu", "r²SCAN": -0.03, "PBEsol": -0.03, "RPBE": -0.03}, {"member": "Rh", "r²SCAN": -0.19, "PBEsol": -0.22, "RPBE": -0.16}], "agreement": {"margin": 0.05, "all methods": {"on_each_member's_sign": {"agree": 1, "disagree": 0, "too_close_to_tell": 1}, "on_each_pair's_order": {"agree": 1, "disagree": 0}}, "PBEsol against r²SCAN": {"on_each_member's_sign": {"agree": 1, "disagree": 0, "too_close_to_tell": 1}, "on_each_pair's_order": {"agree": 1, "disagree": 0}, "mean_difference": -0.015, "mean_absolute_difference_as_percent_of_the_mean_size": 13.6, "mean_absolute_difference_in_changes_between_members_as_percent_of_their_mean_size": 18.8}, "RPBE against r²SCAN": {"on_each_member's_sign": {"agree": 1, "disagree": 0, "too_close_to_tell": 1}, "on_each_pair's_order": {"agree": 1, "disagree": 0}, "mean_difference": 0.015, "mean_absolute_difference_as_percent_of_the_mean_size": 13.6, "mean_absolute_difference_in_changes_between_members_as_percent_of_their_mean_size": 18.8}}}]}